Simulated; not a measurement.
{"series": "Adsorption of water and the alcohols, ROH, on fluorinated α-Al₂O₃(0001), with 15.3 bridging F per nm²", "what_changes": "the group R", "about": "These values are gathered from the members' own records, and the series may have further members that aren't given here. A pair of members is compared in the methods that have both. The methods disagree on it if two put it in opposite orders, each by more than any stated margin, and it's otherwise too close to tell if one is within that margin. Signs are counted likewise. A percentage is null where the mean size is within the margin. Agreement between methods doesn't show that they're right.", "quantities": [{"quantity": "adsorption energy, in eV", "methods_and_checks": ["Plane-wave PAW DFT, with one adsorbate in a periodic slab's cell. A learned potential proposed the poses, r²SCAN+rVV10 relaxed the best, and the other functionals took its lowest structure, which they relaxed again on metals and left as it was elsewhere, so another form may be lower in them. Each value is for the lowest structure found in which the adsorbate stays whole, counted from the clean slab and the free adsorbate, and is negative for binding. A member that reacted in every start, or in effect in its lowest structure, is missing. Reactions weren't searched for and no barrier was calculated, so a member with no remark on a lower product may be only metastable too. Members can also differ in their cell, as each one's coverage shows, and unlike surfaces in their slab's thickness and in how fully they're ended."], "members": [{"member": "H2O", "note": "0.7 per nm²; no bond to the surface; its class is unchecked against measurements", "r²SCAN+rVV10": -0.16, "rev-vdW-DF2": -0.12, "RPBE-D3": -0.11, "HSE06-D3": -0.13, "ωB97M-V": -0.15}, {"member": "MeOH", "note": "0.7 per nm²; no bond to the surface; its class is unchecked against measurements", "r²SCAN+rVV10": -0.25, "rev-vdW-DF2": -0.19, "RPBE-D3": -0.19, "HSE06-D3": -0.23, "ωB97M-V": -0.25}, {"member": "EtOH", "note": "0.7 per nm²; no bond to the surface; its class is unchecked against measurements", "r²SCAN+rVV10": -0.29, "rev-vdW-DF2": -0.23, "RPBE-D3": -0.25, "HSE06-D3": -0.29, "ωB97M-V": -0.29}, {"member": "iPrOH", "note": "0.7 per nm²; no bond to the surface; its class is unchecked against measurements", "r²SCAN+rVV10": -0.34, "rev-vdW-DF2": -0.27, "RPBE-D3": -0.28, "HSE06-D3": -0.35, "ωB97M-V": -0.36}, {"member": "tBuOH", "note": "0.7 per nm²; no bond to the surface; its class is unchecked against measurements", "r²SCAN+rVV10": -0.35, "rev-vdW-DF2": -0.29, "RPBE-D3": -0.3, "HSE06-D3": -0.37, "ωB97M-V": -0.38}, {"member": "phenol", "note": "0.7 per nm²; no bond to the surface; its class is unchecked against measurements", "r²SCAN+rVV10": -0.47, "rev-vdW-DF2": -0.38, "RPBE-D3": -0.41, "HSE06-D3": -0.52, "ωB97M-V": -0.5}], "agreement": {"margin": 0.05, "all methods": {"on_each_member's_sign": {"agree": 6, "disagree": 0}, "on_each_pair's_order": {"agree": 11, "disagree": 0, "too_close_to_tell": 4}}, "rev-vdW-DF2 against r²SCAN+rVV10": {"on_each_member's_sign": {"agree": 6, "disagree": 0}, "on_each_pair's_order": {"agree": 12, "disagree": 0, "too_close_to_tell": 3}, "mean_difference": 0.0633, "mean_absolute_difference_as_percent_of_the_mean_size": 20.4, "mean_absolute_difference_in_changes_between_members_as_percent_of_their_mean_size": 14.7}, "RPBE-D3 against r²SCAN+rVV10": {"on_each_member's_sign": {"agree": 6, "disagree": 0}, "on_each_pair's_order": {"agree": 11, "disagree": 0, "too_close_to_tell": 4}, "mean_difference": 0.0533, "mean_absolute_difference_as_percent_of_the_mean_size": 17.2, "mean_absolute_difference_in_changes_between_members_as_percent_of_their_mean_size": 7.4}, "HSE06-D3 against r²SCAN+rVV10": {"on_each_member's_sign": {"agree": 6, "disagree": 0}, "on_each_pair's_order": {"agree": 12, "disagree": 0, "too_close_to_tell": 3}, "mean_difference": -0.005, "mean_absolute_difference_as_percent_of_the_mean_size": 7.0, "mean_absolute_difference_in_changes_between_members_as_percent_of_their_mean_size": 27.9}, "ωB97M-V against r²SCAN+rVV10": {"on_each_member's_sign": {"agree": 6, "disagree": 0}, "on_each_pair's_order": {"agree": 12, "disagree": 0, "too_close_to_tell": 3}, "mean_difference": -0.0117, "mean_absolute_difference_as_percent_of_the_mean_size": 4.8, "mean_absolute_difference_in_changes_between_members_as_percent_of_their_mean_size": 16.3}}}]}